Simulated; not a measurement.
{"formula": "Sn(PF6)F", "space_group": "P1", "property": "orbital make-up of the electronic states", "method": {"name": "r²SCAN+rVV10, with Löwdin's projections of the states", "program": "our DFT code", "known_error": "In our tests on 61 crystals, our DFT code and VASP agreed within 0.05 eV on a centre and 1 point on a share nine times in ten, but another choice of orbitals often changes a share by 10 to 60% of itself, and typically moves a centre by 0.1 eV, or by 0.3 for an early metal's d and 0.7 for a metal's p."}, "notes": ["Our DFT code projects the states on free atoms' orbitals, made orthogonal by Löwdin's method, and our own script averages over energy, so counts and shares are approximate.", "A shell's centre is the mean energy of the middle 80% of its filled states, over all its element's atoms, and its marks are the means around their 10% and 90% points. Its count includes its share of the bonds, so a formally empty shell has one too.", "What a shell has below the lowest energy that is counted, as in the 2s bands of N, O and F, is left out, so its count can be short.", "Energies are from the valence-band top, and states are counted down to −12 eV, or −17 for Sn 5s. A shell may have gaps between its marks, so its centre is a mean and needn't be a level. Weight in a distant band can pull a mark far out, and the centre too.", "The shares of the highest filled and the lowest empty state are means over any states that are degenerate with them. Those within 0.3 eV can differ, since a flatter band nearby can outweigh that state.", "The rest of the states lies in shells that aren't named, such as most elements' outer s, or in no orbital, as between the atoms.", "These states are calculated without spin–orbit coupling, which would split Sn 5p.", "The remaining notes are on the crystal's structure and ground state.", "The gap of a halide in r²SCAN+rVV10 is typically 25 to 35% too narrow, by our tests."], "values": {"filled_shells": {"Sn 5s": {"electrons_per_atom": 1.8, "centre_eV": -2.36, "lower_mark_eV": -6.9, "upper_mark_eV": -0.1}, "Sn 5p": {"electrons_per_atom": 0.7, "centre_eV": -3.54, "lower_mark_eV": -7.1, "upper_mark_eV": -0.1}, "P 3p": {"electrons_per_atom": 0.8, "centre_eV": -7.12, "lower_mark_eV": -7.5, "upper_mark_eV": -6.0}, "F 2p": {"electrons_per_atom": 5.5, "centre_eV": -3.86, "lower_mark_eV": -7.1, "upper_mark_eV": -1.9}}, "shares_within_0.3_eV_of_the_valence_band_top_percent": {"Sn 5s": 52, "F 2p": 33, "Sn 5p": 12, "the rest": 2}, "shares_within_0.3_eV_of_the_conduction_band_bottom_percent": {"Sn 5p": 74, "F 2p": 8, "P 3p": 1, "the rest": 17}, "shares_of_the_highest_filled_state_percent": {"Sn 5s": 51, "F 2p": 34, "Sn 5p": 13, "the rest": 1}, "shares_of_the_lowest_empty_state_percent": {"Sn 5p": 70, "F 2p": 9, "the rest": 20}}, "structure": {"cell": {"a": 4.697, "b": 6.998, "c": 7.218, "alpha": 105.32, "beta": 103.42, "gamma": 90.5}, "sites": [["Sn", "1a", 0, 0, 0], ["Sn", "1a", 0.3491, 0.6933, 0.597], ["P", "1a", 0.5954, 0.5394, 0.0864], ["P", "1a", 0.887, 0.158, 0.5167], ["F", "1a", 0.0279, 0.9495, 0.4279], ["F", "1a", 0.0847, 0.1621, 0.7375], ["F", "1a", 0.1533, 0.2774, 0.4795], ["F", "1a", 0.3365, 0.4197, 0.1269], ["F", "1a", 0.3923, 0.5331, 0.8649], ["F", "1a", 0.4656, 0.7466, 0.1751], ["F", "1a", 0.5396, 0.9243, 0.868], ["F", "1a", 0.627, 0.0338, 0.5547], ["F", "1a", 0.6955, 0.1438, 0.2962], ["F", "1a", 0.7233, 0.3342, 0.9894], ["F", "1a", 0.7583, 0.3624, 0.6064], ["F", "1a", 0.8007, 0.5497, 0.301], ["F", "1a", 0.8573, 0.6612, 0.0399], ["F", "1a", 0.986, 0.7701, 0.7274]], "relaxed_in": "r²SCAN+rVV10", "starting_structure": "a guess, made by putting other elements into another crystal's structure, and relaxing or resizing it with learned potentials"}, "ground_state": {"method": "r²SCAN+rVV10", "program": "our DFT code", "energy_above_hull_meV_per_atom": 0, "magnetic_order": "none"}, "run_times": {"this_property": ["Our DFT code, r²SCAN+rVV10 single point with density of states (18 atoms, 96 k-points, 864-point k-mesh for the density of states): 98 s on 16 vCPUs (AMD EPYC)."]}}